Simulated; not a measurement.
{"series": "HfSi2 (C49) with any excess held in solution", "what_changes": "the composition", "about": "These values are gathered from the members' own records, and the series may have further members that aren't given here. A pair of members is compared in the methods that have both. The methods disagree on it if two put it in opposite orders, each by more than any stated margin, and it's otherwise too close to tell if one is within that margin. Signs are counted likewise. A percentage is null where the mean size is within the margin. Agreement between methods doesn't show that they're right.", "quantities": [{"quantity": "the activation energy for carrying Hf through the bulk, in the direction where it's least, in eV", "methods_and_checks": ["Plane-wave DFT, on the structures of each member's meta-GGA, which began from a learned potential's search. PBEsol and RPBE are single points. An activation energy is the slope of the net transport's Arrhenius plot at 300 °C, with dilute defects in equilibrium, and includes their formation. In a compound a tracer's can be lower. This method missed its lab check. The main method differed from the measured values of 12 energies of vacancies' formation and migration by 12% on average; 5 elements' activation energies of self-diffusion by 3% on average; 5 elements' diffusion coefficients at high temperatures by a factor of 6.9 on average (all too low); 7 tracers' activation energies in compounds by 27% on average (5 too high); and 4 tracers' diffusion coefficients in compounds by a factor of 110 on average (all too low). Those are in Al, Co, Cu, Mo, MoSi2, Ni2Si, Ni3Al, NiAl, TiAl and W, and we found no firm value for Ru, Rh or Ir. Only the compounds' tracers were outside our limits. Compounds were taken as exactly stoichiometric, though a slight excess of one element can move their energies by more than these misses."], "members": [{"member": "0.2 at.% more Si", "note": "For the Hf vacancy: The potential's search left paths untried or unsettled that might be lower. One of its main hops, in some method, has a prefactor that is about a hundredfold or more from our hops' median. We haven't tested whether the harmonic approximation holds there, so what it carries may be far off. For the divacancy: The potential's search left paths untried or unsettled that might be lower.", "r²SCAN": 3.56, "PBEsol": 3.67, "RPBE": 3.18}, {"member": "stoichiometric", "note": "For the divacancy: The potential's search left paths untried or unsettled that might be lower.", "r²SCAN": 3.88, "PBEsol": 4.09, "RPBE": 3.47}, {"member": "0.2 at.% more Hf", "r²SCAN": 2.89, "PBEsol": 1.88, "RPBE": 2.48}], "agreement": {"margin": 0.05, "all methods": {"on_each_member's_sign": {"agree": 3, "disagree": 0}, "on_each_pair's_order": {"agree": 3, "disagree": 0}}, "PBEsol against r²SCAN": {"on_each_member's_sign": {"agree": 3, "disagree": 0}, "on_each_pair's_order": {"agree": 3, "disagree": 0}, "mean_difference": -0.23, "mean_absolute_difference_as_percent_of_the_mean_size": 12.9, "mean_absolute_difference_in_changes_between_members_as_percent_of_their_mean_size": 123.2}, "RPBE against r²SCAN": {"on_each_member's_sign": {"agree": 3, "disagree": 0}, "on_each_pair's_order": {"agree": 3, "disagree": 0}, "mean_difference": -0.4, "mean_absolute_difference_as_percent_of_the_mean_size": 11.6, "mean_absolute_difference_in_changes_between_members_as_percent_of_their_mean_size": 3.0}}}, {"quantity": "the activation energy for carrying Si through the bulk, in the direction where it's least, in eV", "methods_and_checks": ["Plane-wave DFT, on the structures of each member's meta-GGA, which began from a learned potential's search. PBEsol and RPBE are single points. An activation energy is the slope of the net transport's Arrhenius plot at 300 °C, with dilute defects in equilibrium, and includes their formation. In a compound a tracer's can be lower. This method missed its lab check. The main method differed from the measured values of 12 energies of vacancies' formation and migration by 12% on average; 5 elements' activation energies of self-diffusion by 3% on average; 5 elements' diffusion coefficients at high temperatures by a factor of 6.9 on average (all too low); 7 tracers' activation energies in compounds by 27% on average (5 too high); and 4 tracers' diffusion coefficients in compounds by a factor of 110 on average (all too low). Those are in Al, Co, Cu, Mo, MoSi2, Ni2Si, Ni3Al, NiAl, TiAl and W, and we found no firm value for Ru, Rh or Ir. Only the compounds' tracers were outside our limits. Compounds were taken as exactly stoichiometric, though a slight excess of one element can move their energies by more than these misses."], "members": [{"member": "0.2 at.% more Si", "note": "For the Hf vacancy: The potential's search left paths untried or unsettled that might be lower. One of its main hops, in some method, has a prefactor that is about a hundredfold or more from our hops' median. We haven't tested whether the harmonic approximation holds there, so what it carries may be far off. For the divacancy: The potential's search left paths untried or unsettled that might be lower.", "r²SCAN": 1.3, "PBEsol": 1.59, "RPBE": 1.17}, {"member": "stoichiometric", "note": "For the divacancy: The potential's search left paths untried or unsettled that might be lower.", "r²SCAN": 0.99, "PBEsol": 1.17, "RPBE": 0.89}, {"member": "0.2 at.% more Hf", "r²SCAN": 0.36, "PBEsol": 0.35, "RPBE": 0.32}], "agreement": {"margin": 0.05, "all methods": {"on_each_member's_sign": {"agree": 3, "disagree": 0}, "on_each_pair's_order": {"agree": 3, "disagree": 0}}, "PBEsol against r²SCAN": {"on_each_member's_sign": {"agree": 3, "disagree": 0}, "on_each_pair's_order": {"agree": 3, "disagree": 0}, "mean_difference": 0.153, "mean_absolute_difference_as_percent_of_the_mean_size": 18.1, "mean_absolute_difference_in_changes_between_members_as_percent_of_their_mean_size": 31.9}, "RPBE against r²SCAN": {"on_each_member's_sign": {"agree": 3, "disagree": 0}, "on_each_pair's_order": {"agree": 3, "disagree": 0}, "mean_difference": -0.09, "mean_absolute_difference_as_percent_of_the_mean_size": 10.2, "mean_absolute_difference_in_changes_between_members_as_percent_of_their_mean_size": 9.6}}}, {"quantity": "the activation energy for carrying whole formula units through the bulk, in the direction where it's least, in eV", "methods_and_checks": ["Plane-wave DFT, on the structures of each member's meta-GGA, which began from a learned potential's search. PBEsol and RPBE are single points. An activation energy is the slope of the net transport's Arrhenius plot at 300 °C, with dilute defects in equilibrium, and includes their formation. In a compound a tracer's can be lower. This method missed its lab check. The main method differed from the measured values of 12 energies of vacancies' formation and migration by 12% on average; 5 elements' activation energies of self-diffusion by 3% on average; 5 elements' diffusion coefficients at high temperatures by a factor of 6.9 on average (all too low); 7 tracers' activation energies in compounds by 27% on average (5 too high); and 4 tracers' diffusion coefficients in compounds by a factor of 110 on average (all too low). Those are in Al, Co, Cu, Mo, MoSi2, Ni2Si, Ni3Al, NiAl, TiAl and W, and we found no firm value for Ru, Rh or Ir. Only the compounds' tracers were outside our limits. Compounds were taken as exactly stoichiometric, though a slight excess of one element can move their energies by more than these misses."], "members": [{"member": "0.2 at.% more Si", "note": "For the Hf vacancy: The potential's search left paths untried or unsettled that might be lower. One of its main hops, in some method, has a prefactor that is about a hundredfold or more from our hops' median. We haven't tested whether the harmonic approximation holds there, so what it carries may be far off. For the divacancy: The potential's search left paths untried or unsettled that might be lower.", "r²SCAN": 3.56, "PBEsol": 3.67, "RPBE": 3.18}, {"member": "stoichiometric", "note": "For the divacancy: The potential's search left paths untried or unsettled that might be lower.", "r²SCAN": 3.88, "PBEsol": 4.09, "RPBE": 3.47}, {"member": "0.2 at.% more Hf", "r²SCAN": 2.89, "PBEsol": 1.88, "RPBE": 2.48}], "agreement": {"margin": 0.05, "all methods": {"on_each_member's_sign": {"agree": 3, "disagree": 0}, "on_each_pair's_order": {"agree": 3, "disagree": 0}}, "PBEsol against r²SCAN": {"on_each_member's_sign": {"agree": 3, "disagree": 0}, "on_each_pair's_order": {"agree": 3, "disagree": 0}, "mean_difference": -0.23, "mean_absolute_difference_as_percent_of_the_mean_size": 12.9, "mean_absolute_difference_in_changes_between_members_as_percent_of_their_mean_size": 123.2}, "RPBE against r²SCAN": {"on_each_member's_sign": {"agree": 3, "disagree": 0}, "on_each_pair's_order": {"agree": 3, "disagree": 0}, "mean_difference": -0.4, "mean_absolute_difference_as_percent_of_the_mean_size": 11.6, "mean_absolute_difference_in_changes_between_members_as_percent_of_their_mean_size": 3.0}}}]}